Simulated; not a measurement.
{"series": "Adsorption of the chlorosilanes on bare monoclinic ZrO₂(001)", "what_changes": "the number of Cl", "about": "These values are gathered from the members' own records, and the series may have further members that aren't given here. A pair of members is compared in the methods that have both. The methods disagree on it if two put it in opposite orders, each by more than any stated margin, and it's otherwise too close to tell if one is within that margin. Signs are counted likewise. A percentage is null where the mean size is within the margin. Agreement between methods doesn't show that they're right.", "quantities": [{"quantity": "adsorption energy, in eV", "methods_and_checks": ["Plane-wave PAW DFT, with one adsorbate in a periodic slab's cell. A learned potential proposed the poses, r²SCAN+rVV10 relaxed the best, and the other functionals took its lowest structure, which they relaxed again on metals and left as it was elsewhere, so another form may be lower in them. Each value is for the lowest structure found in which the adsorbate stays whole, counted from the clean slab and the free adsorbate, and is negative for binding. A member that reacted in every start, or in effect in its lowest structure, is missing. Reactions weren't searched for and no barrier was calculated, so a member with no remark on a lower product may be only metastable too. Members can also differ in their cell, as each one's coverage shows, and unlike surfaces in their slab's thickness and in how fully they're ended."], "members": [{"member": "SiH4", "note": "0.9 per nm²; Si bonded to the surface's O at 1.67 Å, with 1 Zr–O bond of the slab opened; counted from a metastable form of the clean slab; the search also met a lower product of a reaction, at -1.82 eV in r²SCAN+rVV10; its class is unchecked against measurements", "r²SCAN+rVV10": -1.55, "rev-vdW-DF2": -1.2, "RPBE-D3": -0.93, "HSE06-D3": -1.76, "ωB97M-V": -1.52}, {"member": "SiH2Cl2", "note": "0.9 per nm²; Si bonded to the surface's O at 1.63 Å, with 1 Zr–O bond of the slab opened; counted from a metastable form of the clean slab; the search also met a lower product of a reaction, at -3.75 eV in r²SCAN+rVV10; its class is unchecked against measurements", "r²SCAN+rVV10": -2.32, "rev-vdW-DF2": -1.88, "RPBE-D3": -1.43, "HSE06-D3": -2.55, "ωB97M-V": -2.39}, {"member": "SiCl4", "note": "0.9 per nm²; Cl bonded to the surface's Zr at 2.61 Å; counted from a metastable form of the clean slab; the search also met a lower product of a reaction, at -3.45 eV in r²SCAN+rVV10; its class is unchecked against measurements", "r²SCAN+rVV10": -1.96, "rev-vdW-DF2": -1.54, "RPBE-D3": -1.02, "HSE06-D3": -2.3, "ωB97M-V": -2.15}], "agreement": {"margin": 0.05, "all methods": {"on_each_member's_sign": {"agree": 3, "disagree": 0}, "on_each_pair's_order": {"agree": 3, "disagree": 0}}, "rev-vdW-DF2 against r²SCAN+rVV10": {"on_each_member's_sign": {"agree": 3, "disagree": 0}, "on_each_pair's_order": {"agree": 3, "disagree": 0}, "mean_difference": 0.403, "mean_absolute_difference_as_percent_of_the_mean_size": 20.8, "mean_absolute_difference_in_changes_between_members_as_percent_of_their_mean_size": 11.7}, "RPBE-D3 against r²SCAN+rVV10": {"on_each_member's_sign": {"agree": 3, "disagree": 0}, "on_each_pair's_order": {"agree": 3, "disagree": 0}, "mean_difference": 0.817, "mean_absolute_difference_as_percent_of_the_mean_size": 42.0, "mean_absolute_difference_in_changes_between_members_as_percent_of_their_mean_size": 41.6}, "HSE06-D3 against r²SCAN+rVV10": {"on_each_member's_sign": {"agree": 3, "disagree": 0}, "on_each_pair's_order": {"agree": 3, "disagree": 0}, "mean_difference": -0.26, "mean_absolute_difference_as_percent_of_the_mean_size": 13.4, "mean_absolute_difference_in_changes_between_members_as_percent_of_their_mean_size": 16.9}, "ωB97M-V against r²SCAN+rVV10": {"on_each_member's_sign": {"agree": 3, "disagree": 0}, "on_each_pair's_order": {"agree": 3, "disagree": 0}, "mean_difference": -0.0767, "mean_absolute_difference_as_percent_of_the_mean_size": 5.0, "mean_absolute_difference_in_changes_between_members_as_percent_of_their_mean_size": 28.6}}}]}